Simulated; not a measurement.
{"formula": "Ta11Ru", "space_group": "Immm", "property": "plasma frequency and Fermi velocity", "method": {"name": "r²SCAN", "program": "The DFT code and BoltzTraP2 26.3.1", "known_error": "In our tests on 28 metals, its plasma frequencies missed the measured ones by 13% in the median and were mostly too high, most of all in the magnets Fe and FeSn, at 1.7 and 2.6 times the measured."}, "notes": ["BoltzTraP2 interpolated the bands from 1173 irreducible k-points. The sums over the Fermi surface are at 300 K, without spin–orbit coupling. The plasma frequency is Drude's, unscreened. All electrons are taken to have one mean free path λ, which isn't calculated. Correlations that make electrons heavier are left out."], "structure": {"cell": {"a": 4.637, "b": 6.578, "c": 13.833}, "sites": [["Ta", "2a", 0, 0, 0], ["Ta", "4h", 0, 0.2419, 0.5], ["Ta", "4i", 0, 0, 0.3296], ["Ta", "4j", 0.5, 0, 0.1642], ["Ta", "8l", 0, 0.254, 0.1635], ["Ru", "2d", 0.5, 0, 0.5]], "relaxed_in": "r²SCAN", "starting_structure": "a guess, made by putting other elements into another crystal's structure, and relaxing or resizing it with learned potentials"}, "values": {"plasma_frequency_eV": 6.02, "rms_fermi_velocity_1e5_m_per_s": 4.99, "resistivity_times_mean_free_path_1e-16_ohm_m2": 7.21, "lowest_plasma_frequency_eV": 5.24, "highest_plasma_frequency_eV": 6.94, "resistivity_times_mean_free_path_along_best_axis_1e-16_ohm_m2": 5.49, "resistivity_times_mean_free_path_along_worst_axis_1e-16_ohm_m2": 9.26}, "ground_state": {"method": "r²SCAN", "program": "dft", "energy_above_hull_meV_per_atom": 17, "magnetic_order": "none"}, "notes_on_the_results": {"notes": ["The plasma frequency is 6.94 eV along b, 5.77 along c and 5.24 along a, with a root mean square of 6.02. On their own k-mesh, these sums have 0.98 states per eV and atom at the Fermi level.", "The resistivity times λ is 5.49 × 10⁻¹⁶ Ω m² along b, 7.92 along c and 9.26 along a, with a harmonic mean of 7.21."]}, "run_times": {"this_property": ["r²SCAN single point with band energies, 7 runs (12 atoms, 192 k-points): from 11 s (bands at 66 k-points) to 61 s (bands at 320 k-points) on 16 vCPUs, summing to 3.4 min.", "BoltzTraP2, band interpolation and Boltzmann transport, 4 runs (12 atoms): from 5 s (12 bands, 66 irreducible k-points) to 13 s (13 bands, 1,173 irreducible k-points) on 4 vCPUs (Intel Xeon), summing to 33 s.", "Together these used 56 vCPU-minutes."]}}